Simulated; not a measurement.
{"property": "local vibrational modes of a defect", "host": "zinc-blende BAs", "formula": "BAs", "defect": "C on a site of As", "symbol": "C_As", "charge": "-1", "space_group_of_the_host": "F-43m", "series": ["Local modes of an atom on a site of As in zinc-blende BAs", "Local modes of C_As in zinc-blende BAs, by charge", "Local modes of C_As(-1) across hosts"], "method": "Every value is calculated by DFT, and not measured, in the plane-wave PAW program VASP 6.6.1, and is in the meta-GGA r²SCAN unless it's under another method's name. The cell has 64 sites, on the lattice of r²SCAN in our DFT code, with a shifted 2×2×2 k-mesh, a cutoff of 500 eV and the PAW files As_GW, B_GW and C_GW_new. Its charge has a uniform background, and its forces no correction for that. Each run began with a rough one in PBEsol, from neutral atoms, whose mismatch in charge can set off a BRMIX warning there. The form and spin that it starts from were the lowest at this charge in HSE06, in a search of many sites, shapes and spins in our DFT code, on an earlier build, in which this charge is stable for some Fermi levels. That leaves out states whose carrier spreads into the host's bands. Such a search misses a lower form in about 4% of cases. r²SCAN relaxed that start, and moved the light atom (C#1) by ±0.02 Å along three axes. The other force constants began as the perfect supercell's in r²SCAN, with guessed springs for new bonds. Those that a local mode needs were then calculated, by further moves along it, until at least 95% of it lay along calculated moves. That analysis is by our own code. To compare methods, r²SCAN, the screened hybrid HSE06 and the GGAs PBEsol and RPBE were each set to relax the defect in a cell of 64 sites with one k-point, and to move it there along the highest of those modes, up to three (only the highest of a degenerate set), allowing for a small change in their shape. All keep that one lattice. Each method's own would change its values. There is no dispersion term, spin–orbit coupling, temperature or zero-point expansion of the lattice.", "lab_check": "For modes of heavier atoms, r²SCAN passed a check against 45 measured lines in semiconductors, with none in an oxide. It found no mode for one. Its harmonic values of the rest were 2.0% off on average and 9% at worst, and its changes between defects in one host were 8% off, with the right sign in 269 of the 270 that were over 3%. HSE06 was about 2% off, and PBEsol and RPBE 3 to 4% too low. Over both H and heavier atoms, 45 isotope shifts were 4.6% off. Most of the measured lines were read in abstracts, reviews and tables, and no mode in a gap of the host's bands was among them.", "known_error": "No larger cell was tried in this host. In silicon, a cell of this size with this k-mesh mostly gave wavenumbers up to 3% lower than one of 216 sites, and another structure for H beside Pt or Ag. Harder PAW files at 950 eV changed 115 defects' modes by 0.5% on average and 7% at most. Moving every atom changed three defects' by at most 0.2%. A mode near a band's edge can count as local in one cell and not in another, and one can be missed if it's weakly localised, above all in a gap, or if it lies mostly on a displaced neighbour. Under 1,000 cm⁻¹ HSE06's values, which come from its forces, are now and then rough. ", "definitions": "A local mode here lies outside the perfect crystal's phonon bands (over 1% above their top, or in a gap and 2.5% clear of them), and has at least 30% of its kinetic energy on the light atoms and their neighbours. The defect's other atoms may have modes of their own, which are given apart, and only where they were calculated and lie over 2% above the bands. The point group is that of the atoms within about 3 Å of the defect, to 0.05 Å. Modes that it makes degenerate are given as one, at their mean, since the cell's shape and its k-points can split them, and can lower the point group too. Wavenumbers are harmonic unless they're called anharmonic, and are for each element's commonest isotope. Whether a mode shows in infrared absorption or Raman scattering isn't calculated. A light atom's force constants and own wavenumbers are with every other atom held, along its three principal axes, and aren't lines of a spectrum. Its quartiles are those of the wavenumbers among which its kinetic energy along that axis is shared once all atoms move. Inside the host's bands these are rough, since they rest mostly on the perfect crystal's force constants, and are no sharp lines. A small v is a vacancy.", "structure_in_r²SCAN": {"shape": "One C lies on a 4-fold site of As, with 4 B at 1.73 Å.", "point_group": "Td", "atoms_Å": {"C#1": "0.000 0.000 0.000", "B#2": "0.999 0.999 -0.999", "B#3": "0.999 -0.999 0.999", "B#4": "-0.999 -0.999 -0.999", "B#5": "-0.999 0.999 0.999"}, "largest_force_left_eV/Å": 0.004}, "electrons_in_r²SCAN": {"net_spin_μB": 0, "least_gap_within_one_spin_at_the_k_point_eV": 2.25, "energies_of_other_net_spins_above_it_unrelaxed_with_64_sites_and_one_k_point_eV": {"2 μB": 2.12}}, "top_of_the_host's_phonon_bands_in_r²SCAN": "732 cm⁻¹, from the force constants of a perfect cell of 216 sites. Those lack the long-range field of the longest longitudinal optical waves, which may lie higher, or in a gap. Without that field a gap among the optical bands can also close, and a mode in it then isn't listed.", "local_modes": [{"r²SCAN_wavenumber_cm⁻¹": 751, "degeneracy": 3, "split_in_this_cell_into_cm⁻¹": [751, 751, 751], "lies": "3% above the host's phonon bands, but so near them that the longest longitudinal optical waves, which the cell lacks, may reach it", "shares_of_its_kinetic_energy": {"C#1": 0.56, "B#4": 0.09, "B#3": 0.09, "B#5": 0.09, "B#2": 0.08}, "isotopes_in_r²SCAN": [{"change": "¹³C in place of ¹²C at C#1", "no_value": "It then mixes with other modes, or no longer counts as local."}], "by_method_with_64_sites_and_one_k_point_cm⁻¹": {"r²SCAN": 729, "HSE06": 747, "PBEsol": 728, "RPBE": 734}, "methods'_range_as_%_of_their_mean": 2.6}, {"r²SCAN_wavenumber_cm⁻¹": 583, "degeneracy": 3, "split_in_this_cell_into_cm⁻¹": [584, 583, 582], "lies": "in the gap between the host's phonon bands, from 324 to 615 cm⁻¹", "motion": "It's mostly a motion of other atoms, with under a tenth of its kinetic energy on C#1.", "shares_of_its_kinetic_energy": {"B#2": 0.19, "B#3": 0.16, "B#4": 0.16, "B#5": 0.15}, "by_method_with_64_sites_and_one_k_point_cm⁻¹": {"r²SCAN": 581, "HSE06": 595, "PBEsol": 579, "RPBE": 587}, "methods'_range_as_%_of_their_mean": 2.7}, {"r²SCAN_wavenumber_cm⁻¹": 558, "degeneracy": "unclear, as this cell splits it from a partner, or mixes it with another mode, or its partner was missed", "lies": "in the gap between the host's phonon bands, from 324 to 615 cm⁻¹", "motion": "It's mostly a motion of other atoms, with under a tenth of its kinetic energy on C#1.", "shares_of_its_kinetic_energy": {"B#4": 0.32, "B#5": 0.27, "B#3": 0.25, "B#2": 0.03}, "moves_for_a_longest_of_1": {"B#2": "-0.14 0.23 0.06", "B#3": "0.15 0.67 0.54", "B#4": "0.70 -0.71 -0.04", "B#5": "-0.71 -0.18 -0.54"}, "by_method_with_64_sites_and_one_k_point_cm⁻¹": {"r²SCAN": 565, "HSE06": 576, "PBEsol": 561, "RPBE": 569}, "methods'_range_as_%_of_their_mean": 2.7}, {"r²SCAN_wavenumber_cm⁻¹": 429, "degeneracy": 3, "split_in_this_cell_into_cm⁻¹": [430, 429, 427], "lies": "in the gap between the host's phonon bands, from 324 to 615 cm⁻¹", "shares_of_its_kinetic_energy": {"C#1": 0.31, "B#2": 0.14, "B#3": 0.14, "B#4": 0.13, "B#5": 0.13}, "isotopes_in_r²SCAN": [{"change": "¹³C in place of ¹²C at C#1", "wavenumber_cm⁻¹": 423, "shift_cm⁻¹": -5.6}]}], "light_atoms_in_r²SCAN": [{"atom": "C#1", "neighbours_Å": {"B#2": 1.73, "B#4": 1.73, "B#3": 1.731, "B#5": 1.731}, "principal_axes": [{"axis": "-0.61 -0.58 0.54", "force_constant_eV/Å²": 18.3, "own_wavenumber_cm⁻¹": 644, "quartiles_cm⁻¹": [430, 750, 750]}, {"axis": "0.24 0.51 0.83", "force_constant_eV/Å²": 18.3, "own_wavenumber_cm⁻¹": 644, "quartiles_cm⁻¹": [430, 750, 750]}, {"axis": "-0.75 0.63 -0.17", "force_constant_eV/Å²": 18.3, "own_wavenumber_cm⁻¹": 644, "quartiles_cm⁻¹": [430, 750, 750]}]}], "bonds_by_method_with_64_sites_and_one_k_point_Å": {"mean from C#1 to B#2, B#4, B#3 and B#5": {"r²SCAN": 1.73, "HSE06": 1.728, "PBEsol": 1.72, "RPBE": 1.723}}, "host_crystal": {"primitive_cell_Å": ["2.3922 -2.3922 0.0000", "-2.3922 0.0000 -2.3922", "2.3922 2.3922 0.0000"], "supercell_matrices": {"64 sites": [[-2, 0, 2], [-2, 0, -2], [-2, -4, -2]]}}, "run_times": ["r²SCAN relaxation, force constants and local modes, in VASP, in the small cell, on a 2×2×2 k-mesh (64 atoms): 2,768 s on 16 vCPUs (AMD EPYC).", "r²SCAN relaxation and displacements, in VASP, in the small cell (64 atoms): 352 s on 16 vCPUs (Intel Xeon).", "HSE06 relaxation and displacements, in VASP, in the small cell (64 atoms): 341 s on 32 vCPUs (AMD EPYC).", "PBEsol relaxation and displacements, in VASP, in the small cell (64 atoms): 106 s on 16 vCPUs (AMD EPYC).", "RPBE relaxation and displacements, in VASP, in the small cell (64 atoms): 115 s on 16 vCPUs (AMD EPYC).", "r²SCAN single point at another spin, in VASP, in the small cell (64 atoms): 58 s on 16 vCPUs (Intel Xeon)."]}